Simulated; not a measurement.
{"series": "The cleavage of fcc Cu, with Ni on Cu sites, 1 in 4 cells", "what_changes": "the plane", "about": "These values are gathered from the members' own records, and the series may have further members that aren't given here. A pair of members is compared in the methods that have both. The methods disagree on it if two put it in opposite orders, each by more than any stated margin, and it's otherwise too close to tell if one is within that margin. Signs are counted likewise. A percentage is null where the mean size is within the margin. Agreement between methods doesn't show that they're right.", "quantities": [{"quantity": "the change in the relaxed work of separation, in eV for each guest", "methods_and_checks": ["The work of separation is the energy to part the crystal at a cut, per unit area, and so is the sum of the two new faces' energies. The rigid one moves the two sides apart with no atom relaxed, and the traction is its slope with the opening. The relaxed work's change for each guest is the guest's energy on the new face less that in the crystal, which is the segregation energy in Rice and Wang's theory of embrittlement. A negative one weakens the crystal. The number of guests is fixed, as in a fast fracture, and every cell is neutral. r²SCAN relaxed a member in VASP 6.6.1 (a patched build), and any other functional is a single point on its structures, strained to its own lattice but for HSE06 and r²SCAN+rVV10. On the cases calculated so far, the main method missed its check against published measurements, most of them taken from abstracts or at second hand: against solutes' measured enthalpies of segregation to elements' surfaces, the sign was right in 63 of 69. The size was off by 85% (0.33 eV) at the median of 30, and typically 1.7 times the measured one, and the order was right in 87% of the pairs whose measurements differ by over 30%."], "members": [{"member": "(1 1 1)", "r2SCAN": 0.26, "PBEsol": 0.26, "RPBE": 0.24, "r2SCAN+rVV10": 0.27}, {"member": "(1 0 0)", "r2SCAN": 0.38, "PBEsol": 0.38, "RPBE": 0.35, "r2SCAN+rVV10": 0.39}], "agreement": {"margin": 0.03, "all methods": {"on_each_member's_sign": {"agree": 2, "disagree": 0}, "on_each_pair's_order": {"agree": 1, "disagree": 0}}, "PBEsol against r2SCAN": {"on_each_member's_sign": {"agree": 2, "disagree": 0}, "on_each_pair's_order": {"agree": 1, "disagree": 0}, "mean_difference": 0.0, "mean_absolute_difference_as_percent_of_the_mean_size": 0.0, "mean_absolute_difference_in_changes_between_members_as_percent_of_their_mean_size": 0.0}, "RPBE against r2SCAN": {"on_each_member's_sign": {"agree": 2, "disagree": 0}, "on_each_pair's_order": {"agree": 1, "disagree": 0}, "mean_difference": -0.025, "mean_absolute_difference_as_percent_of_the_mean_size": 7.8, "mean_absolute_difference_in_changes_between_members_as_percent_of_their_mean_size": 8.3}, "r2SCAN+rVV10 against r2SCAN": {"on_each_member's_sign": {"agree": 2, "disagree": 0}, "on_each_pair's_order": {"agree": 1, "disagree": 0}, "mean_difference": 0.01, "mean_absolute_difference_as_percent_of_the_mean_size": 3.1, "mean_absolute_difference_in_changes_between_members_as_percent_of_their_mean_size": 0.0}}}, {"quantity": "the change in the peak of the rigid traction, in per cent", "methods_and_checks": ["The work of separation is the energy to part the crystal at a cut, per unit area, and so is the sum of the two new faces' energies. The rigid one moves the two sides apart with no atom relaxed, and the traction is its slope with the opening. The relaxed work's change for each guest is the guest's energy on the new face less that in the crystal, which is the segregation energy in Rice and Wang's theory of embrittlement. A negative one weakens the crystal. The number of guests is fixed, as in a fast fracture, and every cell is neutral. r²SCAN relaxed a member in VASP 6.6.1 (a patched build), and any other functional is a single point on its structures, strained to its own lattice but for HSE06 and r²SCAN+rVV10. On the cases calculated so far, the main method missed its check against published measurements, most of them taken from abstracts or at second hand: against solutes' measured enthalpies of segregation to elements' surfaces, the sign was right in 63 of 69. The size was off by 85% (0.33 eV) at the median of 30, and typically 1.7 times the measured one, and the order was right in 87% of the pairs whose measurements differ by over 30%."], "members": [{"member": "(1 1 1)", "r2SCAN": 7.5, "PBEsol": 8.1, "RPBE": 9.0, "r2SCAN+rVV10": 7.5}, {"member": "(1 0 0)", "r2SCAN": 7.9, "PBEsol": 7.4, "RPBE": 8.1, "r2SCAN+rVV10": 7.6}], "agreement": {"margin": 1.0, "all methods": {"on_each_member's_sign": {"agree": 2, "disagree": 0}, "on_each_pair's_order": {"agree": 0, "disagree": 0, "too_close_to_tell": 1}}, "PBEsol against r2SCAN": {"on_each_member's_sign": {"agree": 2, "disagree": 0}, "on_each_pair's_order": {"agree": 0, "disagree": 0, "too_close_to_tell": 1}, "mean_difference": 0.05, "mean_absolute_difference_as_percent_of_the_mean_size": 7.1, "mean_absolute_difference_in_changes_between_members_as_percent_of_their_mean_size": null}, "RPBE against r2SCAN": {"on_each_member's_sign": {"agree": 2, "disagree": 0}, "on_each_pair's_order": {"agree": 0, "disagree": 0, "too_close_to_tell": 1}, "mean_difference": 0.85, "mean_absolute_difference_as_percent_of_the_mean_size": 11.0, "mean_absolute_difference_in_changes_between_members_as_percent_of_their_mean_size": null}, "r2SCAN+rVV10 against r2SCAN": {"on_each_member's_sign": {"agree": 2, "disagree": 0}, "on_each_pair's_order": {"agree": 0, "disagree": 0, "too_close_to_tell": 1}, "mean_difference": -0.15, "mean_absolute_difference_as_percent_of_the_mean_size": 1.9, "mean_absolute_difference_in_changes_between_members_as_percent_of_their_mean_size": null}}}]}